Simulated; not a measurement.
{"title": "Ordered monolayers of R–SH (R = 11-aminoundecyl) on bare Au(111)", "method": "Plane-wave PAW DFT in VASP 6.6.1, at 0 K with no vibrations. rev-vdW-DF2 relaxed the structures, and r²SCAN+rVV10, optB88-vdW and BEEF-vdW are single points on those. The three vdW-DFs use VASP's recommended PAW datasets at 500 eV, and r²SCAN+rVV10 harder ones at 600 eV. The single points have real-space projectors, a dipole correction and on a metal a finer mesh of k-points than the relaxations. Smearing is Gaussian, of 0.15 eV on a metal and otherwise 0.03, and energies are extrapolated to none. At each density, rigid molecules with extended chains were packed from random starts, the learned potential PET-MAD-S with D3 relaxed and varied the best of those, and DFT relaxed the lowest few. The free molecule is the lowest of up to four conformers, with its chain extended.", "known_errors": "This kind of calculation missed our marks against measured monolayers, each of which was compared at its measured density, or else at the one with the lowest energy per molecule. For 33 layers the change of work function was off by 0.5 to 0.6 eV (69 to 87%, by the functional), mostly too negative, which is about as poor as guessing one value. Only 8 of those were measured from a clean face, and there rev-vdW-DF2 was off by 0.4 eV (56%). The tilts of 22 were off by 23° (109%), mostly too large. The thicknesses of 13 were off by 18%, and the densities of 18 by 19%, both mostly too small. The energies are unchecked. A second, harder search of 55 random layers found a packing over 0.1 eV lower for 3 of them, by up to 0.3 eV (16%). It moved their changes of work function, which depend strongly on the packing, by about 0.14 eV (12%) on average, and by up to 1.6 eV. Finer k-points moved 16 layers' energies by at most 0.02 eV (0.3% on average). The layer is a perfect crystal with at most three molecules in its cell, on a flat face. So small a cell can space the heads unevenly, which overstates a layer's crowding. A real layer has disordered chains, domains and pinholes, and may rebuild the face, as thiolates do on Cu, Ag and Au by binding adatoms. The search started from the stated form of the head, with acidic protons free to move, so another form may be lower. No barrier to forming the layer, or to its falling apart, was calculated. The energies leave out the entropy that a gas loses on binding, and any solvent, so they don't by themselves say which density forms. ", "face": {"name": "bare Au(111)", "made": "The slab was cut from the bulk crystal, with 4 atomic layers. The lowest 2 are held at the bulk's places. It keeps the lattice constants of r²SCAN+rVV10, and was relaxed again in each layer's own cell.", "caveat": "The slab lacks the real face's herringbone reconstruction."}, "molecule": {"formula": "C₁₁H₂₅NS", "smiles": "SCCCCCCCCCCCN", "R": "11-aminoundecyl"}, "equation": "R–SH → RS* + ½ H₂", "notation": "* marks what is on the face, and a negative energy is downhill from the clean face and the gas. A tilt is from the face's normal, and the thickness runs from the clean face's highest atom to each molecule's highest, both other than H, and is averaged over the cell's molecules. The change of work function is that of the vacuum level over the face, against that under the slab.", "layers": [{"molecules_per_nm²": 5.49, "area_per_molecule_Å²": 18.2, "molecules_in_the_cell": 2, "k_points": "6×9", "energy_of_the_equation_per_molecule_eV": {"rev-vdW-DF2": -1.4, "r²SCAN+rVV10": -1.49, "optB88-vdW": -1.79, "BEEF-vdW": -0.55}, "energy_per_area_in_rev-vdW-DF2_eV_per_nm²": -7.7, "change_of_work_function_eV": {"rev-vdW-DF2": -0.75, "r²SCAN+rVV10": -0.62, "optB88-vdW": -0.68, "BEEF-vdW": -0.49}, "work_function_of_the_clean_slab_eV": {"rev-vdW-DF2": 5.47, "r²SCAN+rVV10": 5.28, "optB88-vdW": 5.49, "BEEF-vdW": 5.37}, "tilt_of_each_tail_degrees": [26, 26], "thickness_Å": 15.9, "gauche_bonds_within_the_cell's_tails": 0, "each_molecule's_bonds_to_the_face_Å": ["S–Au 2.49, S–Au 2.50", "S–Au 2.37"], "packings_relaxed_with_the_potential": 80, "DFT's_other_packings_above_it_eV_per_molecule": [0.01, 0.18]}, {"molecules_per_nm²": 4.58, "area_per_molecule_Å²": 21.8, "molecules_in_the_cell": 1, "k_points": "9×9", "energy_of_the_equation_per_molecule_eV": {"rev-vdW-DF2": -1.54, "r²SCAN+rVV10": -1.62, "optB88-vdW": -1.91, "BEEF-vdW": -0.86}, "energy_per_area_in_rev-vdW-DF2_eV_per_nm²": -7.0, "change_of_work_function_eV": {"rev-vdW-DF2": -1.97, "r²SCAN+rVV10": -1.89, "optB88-vdW": -1.93, "BEEF-vdW": -1.72}, "work_function_of_the_clean_slab_eV": {"rev-vdW-DF2": 5.44, "r²SCAN+rVV10": 5.25, "optB88-vdW": 5.46, "BEEF-vdW": 5.34}, "tilt_of_each_tail_degrees": [39], "thickness_Å": 14.1, "gauche_bonds_within_the_cell's_tails": 0, "each_molecule's_bonds_to_the_face_Å": ["S–Au 2.48, S–Au 2.49"], "packings_relaxed_with_the_potential": 53, "DFT's_other_packings_above_it_eV_per_molecule": [0.0, 0.06]}, {"molecules_per_nm²": 3.92, "area_per_molecule_Å²": 25.5, "molecules_in_the_cell": 2, "k_points": "4×9", "energy_of_the_equation_per_molecule_eV": {"rev-vdW-DF2": -1.52, "r²SCAN+rVV10": -1.62, "optB88-vdW": -1.86, "BEEF-vdW": -0.82}, "energy_per_area_in_rev-vdW-DF2_eV_per_nm²": -6.0, "change_of_work_function_eV": {"rev-vdW-DF2": -1.15, "r²SCAN+rVV10": -1.06, "optB88-vdW": -1.12, "BEEF-vdW": -0.93}, "work_function_of_the_clean_slab_eV": {"rev-vdW-DF2": 5.49, "r²SCAN+rVV10": 5.3, "optB88-vdW": 5.51, "BEEF-vdW": 5.39}, "tilt_of_each_tail_degrees": [46, 46], "thickness_Å": 12.5, "gauche_bonds_within_the_cell's_tails": 0, "each_molecule's_bonds_to_the_face_Å": ["S–Au 2.46, S–Au 2.48", "S–Au 2.46, S–Au 2.49"], "packings_relaxed_with_the_potential": 80, "DFT's_other_packings_above_it_eV_per_molecule": [0.11, 0.19]}], "between_the_densities": {"molecules_per_nm²_with_the_lowest_energy_per_molecule": {"rev-vdW-DF2": 4.58, "r²SCAN+rVV10": 3.92, "optB88-vdW": 4.58, "BEEF-vdW": 4.58}, "one_density_is_within_0.05_eV_of_the_lowest_in_every_method": true, "energy_of_each_added_molecule_eV": {"from 3.92 to 4.58 per nm²": {"rev-vdW-DF2": -1.6, "r²SCAN+rVV10": -1.6, "optB88-vdW": -2.2, "BEEF-vdW": -1.1}, "from 4.58 to 5.49 per nm²": {"rev-vdW-DF2": -0.7, "r²SCAN+rVV10": -0.9, "optB88-vdW": -1.2, "BEEF-vdW": 1.0}}, "note": "An added molecule's energy is a small difference between two layers, which magnifies their errors several times."}, "structure_of_one_layer": {"molecules_per_nm²": 4.58, "cell_Å": [[-0.0, 5.022, 0.0], [-4.349, -2.511, 0.0], [0.0, 0.0, 42.0]], "atoms_Å": ["Au -2.90 1.67 1.00 held", "Au -1.45 0.84 3.37 held", "Au 0.05 0.01 5.77", "Au -2.96 1.76 8.28", "Au -1.45 -0.84 1.00 held", "Au 0.00 3.35 3.37 held", "Au -2.95 0.02 5.77", "Au -1.45 -0.81 7.98", "Au 0.00 1.67 1.00 held", "Au -2.90 -1.67 3.37 held", "Au -1.45 2.48 5.73", "Au 0.06 1.75 8.26", "S -5.80 -0.96 10.24", "C -5.65 0.63 11.14", "C -4.87 0.43 12.44", "C -4.59 1.76 13.14", "C -3.83 1.60 14.45", "C -3.49 2.93 15.12", "C -2.74 2.78 16.44", "C -2.40 4.11 17.10", "C -1.67 3.97 18.43", "C -1.33 5.31 19.08", "C -0.59 5.17 20.42", "C -0.27 6.52 21.04", "N 0.54 6.36 22.27", "H -6.68 1.00 11.33", "H -5.14 1.36 10.50", "H -5.41 -0.25 13.11", "H -3.90 -0.05 12.20", "H -4.02 2.42 12.45", "H -5.55 2.29 13.33", "H -4.42 0.98 15.15", "H -2.89 1.04 14.26", "H -2.88 3.55 14.42", "H -4.42 3.51 15.29", "H -1.81 2.20 16.27", "H -3.35 2.17 17.14", "H -3.33 4.69 17.26", "H -1.78 4.72 16.41", "H -2.28 3.37 19.13", "H -0.73 3.39 18.28", "H -2.26 5.89 19.23", "H -0.71 5.91 18.38", "H 0.35 4.61 20.28", "H -1.21 4.58 21.12", "H -1.22 7.08 21.22", "H 0.32 7.13 20.33", "H 0.75 7.27 22.67", "H -0.01 5.85 22.97"]}, "run_times": ["rev-vdW-DF2 relaxation of a molecule in VASP, with the learned potential PET-MAD-S choosing the steps, 3 runs (38 atoms): 354 to 620 s each on 32 vCPUs (AMD EPYC, Intel Xeon).", "single points of a molecule in VASP, in rev-vdW-DF2, optB88-vdW, BEEF-vdW (38 atoms): 423 s on 32 vCPUs (AMD EPYC).", "single points of a molecule in VASP, in r²SCAN+rVV10 (38 atoms): 360 s on 32 vCPUs (AMD EPYC).", "rev-vdW-DF2 relaxation of a molecule in VASP, with the learned potential PET-MAD-S choosing the steps (2 atoms): 160 s on 8 vCPUs (AMD EPYC).", "single points of a molecule in VASP, in rev-vdW-DF2, optB88-vdW, BEEF-vdW (2 atoms): 206 s on 8 vCPUs (AMD EPYC).", "single points of a molecule in VASP, in r²SCAN+rVV10 (2 atoms): 183 s on 8 vCPUs (AMD EPYC).", "search over packings with the learned potential PET-MAD-S and D3, 2 runs (94 to 102 atoms): 413 to 714 s each on 32 vCPUs (AMD EPYC).", "rev-vdW-DF2 relaxation in VASP, with the learned potential PET-MAD-S choosing the steps, 6 runs (94 to 102 atoms): 2,906 to 8,683 s each on 32 vCPUs (AMD EPYC, Intel Xeon).", "rev-vdW-DF2 relaxation in VASP, with the learned potential PET-MAD-S choosing the steps, 10 runs (12 to 49 atoms): 564 to 2,351 s each on 16 vCPUs (AMD EPYC).", "single points in VASP, in rev-vdW-DF2, optB88-vdW, BEEF-vdW, 3 runs (94 to 102 atoms): 1,868 to 2,576 s each on 32 vCPUs (AMD EPYC).", "single points in VASP, in r²SCAN+rVV10, 6 runs (12 to 102 atoms): 1,456 to 4,450 s each on 32 vCPUs (AMD EPYC, Intel Xeon).", "single points in VASP, in rev-vdW-DF2, with spin, 2 runs (94 to 102 atoms): 749 to 949 s each on 32 vCPUs (AMD EPYC).", "single points in VASP, in rev-vdW-DF2, optB88-vdW, BEEF-vdW, 5 runs (12 to 49 atoms): 998 to 2,439 s each on 16 vCPUs (AMD EPYC, Intel Xeon).", "search over packings with the learned potential PET-MAD-S and D3 (49 atoms): 164 s on 16 vCPUs (Intel Xeon).", "single points in VASP, in rev-vdW-DF2, with spin (49 atoms): 806 s on 16 vCPUs (AMD EPYC)."]}